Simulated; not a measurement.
{"formula": "RaLaAlO4", "space_group": "P2_12_12_1", "property": "Bader charges", "method": {"name": "r²SCAN, with Bader's analysis of the density", "program": "our DFT code", "known_error": "In our tests on over 100 crystals, our DFT code's and VASP's mean charges of an element differed by 0.01 e in the median, and by about 0.3 e at most, in perchlorates, where our DFT code's match a calculation with all the electrons."}, "notes": ["A Bader charge is not an oxidation state: in a salt it's usually smaller, and in an alloy it also counts how the atoms share the space.", "Our own script averages the atoms' charges, and gives any maximum of the density on a bond between two like atoms of a non-metal or metalloid to those atoms.", "The values leave out spin–orbit coupling.", "The remaining notes are on the crystal's structure and ground state.", "Nearly all the compounds of Ra from which the hull is built are copies of like elements' compounds, so a missing competing phase is likelier than usual.", "The gap in r²SCAN is typically 20 to 30% too narrow, by our tests."], "structure": {"cell": {"a": 5.884, "b": 7.38, "c": 9.922}, "sites": [["Ra", "4a", 0.0097, 0.0833, 0.4178], ["La", "4a", 0.0111, 0.2473, 0.8028], ["Al", "4a", 0.0197, 0.5254, 0.4179], ["O", "4a", 0.0051, 0.4224, 0.5793], ["O", "4a", 0.131, 0.7419, 0.449], ["O", "4a", 0.2386, 0.4281, 0.3181], ["O", "4a", 0.2401, 0.9899, 0.1688]], "relaxed_in": "r²SCAN", "starting_structure": "a guess, made by putting other elements into another crystal's structure, with its cell estimated from like compounds, by learned potentials and a fit to DFT's volumes"}, "values": {"mean_charges_e": {"Ra": 1.59, "La": 2.17, "Al": 2.53, "O": -1.57}, "mean_basin_volumes_Å3": {"Ra": 25.6, "La": 18.2, "Al": 3.5, "O": 15.1}}, "ground_state": {"method": "r²SCAN", "program": "our DFT code", "energy_above_hull_meV_per_atom": 0, "magnetic_order": "none"}, "run_times": {"this_property": ["Our DFT code, r²SCAN single point with Bader charges (28 atoms, 90 k-points): 21 s on 16 vCPUs (Intel Xeon)."]}}